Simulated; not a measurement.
{"material": "P4₁2₁2 SiO₂(001) on Pm-3m RbHgF₃(100)", "family": "junctions of semiconductors and insulators", "design": {"substrate": "RbHgF3", "film": "SiO2 P4_12_12", "fit": 1}, "method": "One abrupt interface between two stoichiometric slabs in vacuum, at 0 K, with the film strained to the substrate. Indices are on the axes of each space group's standard setting. Each crystal was relaxed beforehand in r²SCAN+rVV10 in VASP. The learned potential PET-MAD ranked its faces and endings, and with D3 chose the arrangement, and but for magnetic metals and some other magnets set the film's thinning and inner displacements and each slab's far face, which DFT holds as they are. r²SCAN+rVV10 in our DFT code (PAW, 480 eV, dipole correction) relaxed up to 6 Å on each side of the interface, and the same atoms of each slab alone, for up to three pairs of endings. The values are those of the pair with the highest work of separation less the cost of its two cuts, which is the potential's less what the bare slabs gain in DFT. Band edges are those of the unstrained bulk crystals in HSE06, plus any spin–orbit shift from r²SCAN in VASP, lined up by the atoms' potentials in each slab's middle, and followed to the interface along any field there.", "check_against_measurements": {"summary": "The valence offsets were compared with published measurements on 103 pairs, whatever face was measured, and the conduction offsets on 40, many of them derived from measured gaps. They were 0.91 and 0.93 eV off (root mean square). Half of the valence offsets were within 0.38 eV, but 19 missed by over 1 eV, and the worst by 3.9 eV. Sorted afterwards, those with a face that is said to be made neutral by a partly filled plane, or with a warning of a field, did no better than predicting no change, and those with a gap of over 6 eV were about 1.2 eV off. The work and the dipole are unchecked. About a fifth of the library was added after this comparison: most of its magnets, ordered alloys and semimetals, every crystal of over 24 atoms, and those with Pr, Nd or a noble gas.", "properties": {"valence offset": {"bar": "missed, with a mean error in a change of 0.92 eV, against a bar of 0.35 and 1.76 for predicting no change", "least_change_taken_as_resolved": "0.95 eV"}, "conduction offset": {"bar": "missed, with a mean error in a change of 0.70 eV, against a bar of 0.35 and 1.42 for predicting no change", "least_change_taken_as_resolved": "0.95 eV"}}}, "warnings": ["Nothing tests how far the two crystals would react in time, or whether this interface could be grown. Other faces, endings or oxygen contents can give very different values."], "caution": "Some of these results are doubtful; see the notes after them.", "substrate": {"formula": "RbHgF3", "space_group": "Pm-3m", "lattice_lengths_A": [4.53, 4.53, 4.53], "face": "(100)", "cells_in_the_ending": 1, "outer_planes_before_relaxing": "HgF₂, RbF at 2.3 Å", "on_the_relaxed_bare_face": "each element's outermost atom lies at a depth of 0.0 Å for F, 0.9 Å for Hg and 3.3 Å for Rb", "hse06_gap_eV": 2.22, "r2scan_rvv10_gap_without_spin_orbit_coupling_eV": 1.08, "spin_orbit_coupling_included": true, "bare_ionisation_energy_eV": 7.12, "bare_electron_affinity_eV": 4.89}, "film": {"formula": "SiO2", "space_group": "P4_12_12", "lattice_lengths_A": [4.954, 4.954, 6.855], "face": "(001)", "cells_in_the_ending": 1, "outer_planes_before_relaxing": "O, Si at 1.3 Å, O at 1.7 Å, O at 2.5 Å", "on_the_relaxed_bare_face": "each element's outermost atom lies at a depth of 0.0 Å for O and 1.2 Å for Si", "note": "The lattice lengths are the unstrained crystal's, and the bare levels the strained film's.", "hse06_gap_eV": 7.56, "r2scan_rvv10_gap_without_spin_orbit_coupling_eV": 6.27, "spin_orbit_coupling_included": false, "bare_ionisation_energy_eV": 9.36, "bare_electron_affinity_eV": 1.8}, "fit": "4 cells of SiO₂(001) on 5 of RbHgF₃(100), with [010] along [012], in 102.6 Å² and 257 atoms; the film is strained by +2.2% and +2.2% in the plane and −0.8% along its normal", "values": {"valence_offset_eV": -1.58, "conduction_offset_eV": 3.75, "work_of_separation_J_per_m2": 0.79, "shortest_distance_across_A": 1.6, "interface_dipole_eV": 0.66, "alignment": "straddling (type I), with the lower conduction edge in RbHgF₃ and the higher valence edge in RbHgF₃"}, "standard_errors": {"work_of_separation_J_per_m2": 0.03, "valence_offset_eV": 0.02, "conduction_offset_eV": 0.02, "interface_dipole_eV": 0.01}, "definitions": {"valence_offset_eV": "The film's valence edge less the substrate's.", "conduction_offset_eV": "The film's conduction edge less the substrate's.", "work_of_separation_J_per_m2": "The energy to part the interface into two relaxed slabs, with the film still strained.", "shortest_distance_across_A": "The shortest distance between an atom of the substrate and one of the film.", "interface_dipole_eV": "How far joining raises the film's levels against the substrate's, from where a common vacuum level puts them.", "standard_errors": "Rough allowances for tied endings, a field in a slab, charge in r²SCAN's bands or a semimetal's gap on the k-mesh. They aren't statistical, and leave out the method's own error."}, "search": ["the learned potential PET-MAD, with D3's dispersion, relaxed 64 placings of 4 pairs of endings, and has a work of separation of 1.59 J/m² for this one", "RbHgF₃ ends, before relaxing and in one cell of its face, in HgF₂, RbF at 2.3 Å", "SiO₂ ends, before relaxing and in one cell of its face, in O, Si at 1.3 Å, O at 1.7 Å, O at 2.5 Å", "SiO₂ is chiral, and the search may have laid it in either hand"], "other_endings": ["in the same DFT with SiO₂ ending in O, Si at 0.4 Å, O at 0.9 Å, O at 1.7 Å, which ranks 0.08 J/m² behind: valence offset −1.54 eV, conduction offset +3.79 eV, dipole +0.69 eV and work of separation 0.86 J/m², with a bare ionisation energy of 9.35 eV for SiO₂ and Si–F nearest across (its joined cell's furthest atom, of O, moved 2.58 Å; less sure, for a rearranged joined cell, a rearranged bare slab and the start of a reaction or of mixing)", "in the same DFT with RbHgF₃ ending in RbF, HgF₂ at 2.3 Å and SiO₂ ending in O, Si at 0.4 Å, O at 0.9 Å, O at 1.7 Å, which ranks 0.45 J/m² behind: valence offset −1.45 eV, conduction offset +3.88 eV, dipole +1.77 eV and work of separation 0.49 J/m², with a bare ionisation energy of 6.12 eV for RbHgF₃, a bare ionisation energy of 9.35 eV for SiO₂ and Si–F nearest across (its joined cell's furthest atom, of F, moved 4.88 Å; less sure, for a rearranged joined cell, a rearranged bare slab and the start of a reaction or of mixing)", "another pair of endings ties with the first, in this ranking or in the potential's alone, so its values could have come first"], "bonding": "shortest distance across 1.60 Å (Si–F, the film's atom first); contacts within 1.17 times their covalent radii and 0.7 Å of both atoms' shortest: Si–F 2.9 per nm² at 1.60–1.63 Å, O–Hg 2.9 per nm² at 1.99–2.06 Å", "structure": {"cell_A": [[4.53, 9.059, 0.0], [-9.059, 4.53, 0.0], [0.0, 0.0, 53.76]], "symbols": "Rb F Hg F F Rb F Hg F F Rb F Hg F F Rb F Hg F F Rb F Hg F F Rb F Hg F F Rb F Hg F F Rb F Hg F F Rb F Hg F F Rb F Hg F F Rb F Hg F F Rb F Hg F F Rb F Hg F F Rb F Hg F F Rb F Hg F F Rb F Hg F F Rb F Hg F F Rb F Hg F F Rb F Hg F F Rb F Hg F F Rb F Hg F F Rb F Hg F F Rb F Hg F F Rb F Hg F F Rb F Hg F F O Si O O Si O O Si O O Si O O Si O O Si O O Si O O Si O O Si O O Si O O Si O O Si O O Si O O Si O O Si O O Si O O Si O O Si O O Si O O Si O O Si O O Si O O Si O O Si O O Si O O Si O O Si O O Si O O Si O O Si O O Si O O Si O O Si O O Si O O Si O O Si O O Si O O Si O O Si O O Si O O Si O O Si O O Si O O Si O", "substrate_atoms": 125, "positions_from_the_learned_potential_A": [[-4.54, 4.52, 7.05], [-2.28, 6.8, 6.63], [-2.27, 6.79, 8.84], [-4.54, 6.78, 8.96], [-2.29, 4.53, 8.96], [-4.54, 4.52, 11.21], [-2.26, 6.8, 11.12], [-2.26, 6.79, 13.38], [-4.53, 6.79, 13.38], [-2.26, 4.53, 13.38], [-4.53, 4.53, 15.64], [-2.26, 6.79, 15.64], [-2.26, 6.79, 17.91], [-4.53, 6.79, 17.91], [-2.26, 4.53, 17.91], [-4.53, 4.53, 20.17], [-2.26, 6.79, 20.17], [-2.26, 6.79, 22.44], [-4.53, 6.79, 22.44], [-2.26, 4.53, 22.44], [-4.52, 4.49, 24.53], [-2.8, 6.61, 24.63], [-1.99, 6.93, 26.97], [-4.03, 6.96, 27.26], [-1.2, 4.73, 28.17], [-4.54, 9.05, 7.05], [-2.28, 11.33, 6.63], [-2.27, 11.32, 8.84], [-4.54, 11.31, 8.96], [-2.29, 9.06, 8.96], [-4.54, 9.05, 11.21], [-2.26, 11.33, 11.12], [-2.26, 11.32, 13.38], [-4.53, 11.32, 13.38], [-2.26, 9.06, 13.38], [-4.53, 9.06, 15.64], [-2.26, 11.32, 15.64], [-2.26, 11.32, 17.91], [-4.53, 11.32, 17.91], [-2.26, 9.06, 17.91], [-4.53, 9.06, 20.17], [-2.26, 11.32, 20.17], [-2.26, 11.32, 22.44], [-4.53, 11.32, 22.44], [-2.26, 9.06, 22.44], [-4.29, 8.97, 24.69], [-2.6, 11.28, 24.63], [-2.05, 11.36, 26.99], [-4.59, 10.39, 28.14], [-1.97, 9.31, 26.82], [4.52, 9.05, 7.05], [-6.81, 6.8, 6.63], [-6.8, 6.79, 8.84], [-0.01, 2.25, 8.96], [-6.82, 4.53, 8.96], [4.52, 9.05, 11.21], [-6.79, 6.8, 11.12], [-6.79, 6.79, 13.38], [0.0, 2.26, 13.38], [-6.79, 4.53, 13.38], [0.0, 0.0, 15.64], [-6.79, 6.79, 15.64], [-6.79, 6.79, 17.91], [0.0, 2.26, 17.91], [-6.79, 4.53, 17.91], [0.0, 0.0, 20.17], [-6.79, 6.79, 20.17], [-6.79, 6.79, 22.44], [0.0, 2.26, 22.44], [-6.79, 4.53, 22.44], [-8.93, 4.49, 24.56], [-6.47, 6.42, 24.71], [-6.68, 6.83, 26.71], [0.02, 2.22, 26.13], [-7.01, 4.28, 26.93], [-0.01, 4.52, 7.05], [2.25, 6.8, 6.63], [2.26, 6.79, 8.84], [-0.01, 6.78, 8.96], [2.24, 4.53, 8.96], [-0.01, 4.52, 11.21], [2.26, 6.8, 11.12], [2.26, 6.79, 13.38], [-0.0, 6.79, 13.38], [2.26, 4.53, 13.38], [0.0, 4.53, 15.64], [2.26, 6.79, 15.64], [2.26, 6.79, 17.91], [-0.0, 6.79, 17.91], [2.26, 4.53, 17.91], [0.0, 4.53, 20.17], [2.26, 6.79, 20.17], [2.26, 6.79, 22.44], [-0.0, 6.79, 22.44], [2.26, 4.53, 22.44], [-0.05, 4.35, 24.38], [2.42, 7.38, 25.0], [1.55, 6.46, 26.89], [-0.36, 6.73, 25.59], [2.33, 4.71, 25.91], [-0.01, 9.05, 7.05], [-2.28, 2.27, 6.63], [-2.27, 2.26, 8.84], [-0.01, 11.31, 8.96], [2.24, 9.06, 8.96], [-0.01, 9.05, 11.21], [-2.26, 2.27, 11.12], [-2.26, 2.26, 13.38], [-0.0, 11.32, 13.38], [2.26, 9.06, 13.38], [0.0, 9.06, 15.64], [-2.26, 2.26, 15.64], [-2.26, 2.26, 17.91], [-0.0, 11.32, 17.91], [2.26, 9.06, 17.91], [0.0, 9.06, 20.17], [-2.26, 2.26, 20.17], [-2.26, 2.26, 22.44], [-0.0, 11.32, 22.44], [2.26, 9.06, 22.44], [0.06, 9.22, 24.5], [-2.21, 2.18, 24.72], [-2.13, 2.28, 26.9], [-4.38, 2.41, 26.24], [1.22, 9.28, 27.97], [-1.09, 6.78, 47.13], [-2.3, 7.07, 46.27], [-1.28, 10.64, 45.97], [-2.49, 8.36, 45.33], [-1.59, 9.59, 44.78], [-0.17, 9.03, 44.26], [-2.37, 10.28, 43.56], [0.89, 8.86, 43.05], [-0.86, 5.79, 42.58], [0.19, 8.1, 41.81], [-0.67, 6.82, 41.34], [-2.13, 7.33, 40.87], [0.08, 6.09, 40.11], [-3.16, 7.5, 39.64], [-1.41, 10.57, 39.17], [-2.44, 8.25, 38.41], [-1.58, 9.53, 37.94], [-0.12, 9.02, 37.47], [-2.33, 10.25, 36.71], [0.92, 8.85, 36.24], [-0.84, 5.78, 35.77], [0.19, 8.1, 35.01], [-0.67, 6.82, 34.54], [-2.15, 7.34, 34.13], [0.06, 6.16, 33.3], [-3.11, 7.55, 32.85], [-1.31, 10.69, 32.03], [-2.27, 8.28, 31.68], [-1.62, 9.55, 30.94], [-0.29, 9.11, 30.14], [-2.67, 10.06, 29.81], [0.72, 8.34, 29.16], [0.09, 7.1, 28.35], [-3.36, 2.25, 47.13], [-4.56, 2.54, 46.27], [-3.55, 6.12, 45.97], [-4.76, 3.84, 45.33], [-3.85, 5.06, 44.78], [-2.43, 4.5, 44.26], [-4.64, 5.75, 43.56], [-1.38, 4.33, 43.05], [1.4, 10.32, 42.58], [-2.07, 3.57, 41.81], [-2.94, 2.29, 41.34], [-4.39, 2.8, 40.87], [-2.18, 1.56, 40.11], [-5.43, 2.97, 39.64], [-3.67, 6.04, 39.17], [-4.71, 3.72, 38.41], [-3.84, 5.0, 37.94], [-2.38, 4.49, 37.47], [-4.6, 5.72, 36.71], [-1.35, 4.32, 36.24], [1.42, 10.31, 35.77], [-2.07, 3.57, 35.01], [-2.94, 2.29, 34.54], [-4.39, 2.73, 33.98], [-2.15, 1.54, 33.34], [-5.4, 3.03, 32.74], [-3.6, 6.11, 32.34], [-4.68, 3.89, 31.57], [-3.86, 5.17, 31.05], [-2.44, 4.72, 30.44], [-4.73, 5.99, 29.96], [-1.52, 3.82, 29.47], [-2.25, 2.5, 28.95], [-5.62, 9.05, 47.13], [2.23, 4.81, 46.27], [3.24, 8.38, 45.97], [2.04, 6.1, 45.33], [2.94, 7.32, 44.78], [-4.69, 11.3, 44.26], [2.16, 8.02, 43.56], [-3.64, 11.13, 43.05], [-5.39, 8.06, 42.58], [-4.34, 10.36, 41.81], [-5.2, 9.08, 41.34], [2.4, 5.06, 40.87], [-4.45, 8.36, 40.11], [1.37, 5.23, 39.64], [3.12, 8.3, 39.17], [2.09, 5.99, 38.41], [2.95, 7.27, 37.94], [-4.65, 11.29, 37.47], [2.2, 7.99, 36.71], [-3.61, 11.12, 36.24], [-5.37, 8.05, 35.77], [-4.34, 10.36, 35.01], [-5.2, 9.08, 34.54], [2.4, 5.08, 34.11], [-4.41, 8.4, 33.31], [1.3, 5.2, 32.93], [3.12, 8.26, 32.35], [2.02, 5.9, 31.66], [2.84, 7.2, 31.18], [-4.81, 11.21, 30.59], [2.04, 7.93, 29.98], [-4.27, 10.02, 29.66], [-4.92, 8.6, 29.99], [-7.88, 4.52, 47.13], [-0.03, 0.28, 46.27], [0.98, 3.85, 45.97], [-0.23, 1.57, 45.33], [0.68, 2.79, 44.78], [-6.96, 6.77, 44.26], [-0.11, 3.49, 43.56], [-5.91, 6.6, 43.05], [-3.13, 12.59, 42.58], [-6.6, 5.83, 41.81], [-7.47, 4.55, 41.34], [0.14, 0.53, 40.87], [-6.71, 3.83, 40.11], [-0.9, 0.7, 39.64], [0.86, 3.77, 39.17], [-0.18, 1.46, 38.41], [0.69, 2.74, 37.94], [-6.91, 6.76, 37.47], [-0.07, 3.46, 36.71], [-5.88, 6.59, 36.24], [-3.11, 12.58, 35.77], [-6.6, 5.83, 35.01], [-7.47, 4.55, 34.54], [0.11, 0.45, 34.1], [-6.7, 3.8, 33.31], [-0.89, 0.66, 32.85], [0.64, 3.76, 32.66], [-0.12, 1.41, 31.65], [0.68, 2.79, 31.36], [-6.8, 7.08, 31.12], [-0.08, 3.56, 30.17], [-5.78, 7.22, 29.85], [-6.79, 7.25, 28.63]], "relaxed_positions_A": [[-4.54, 4.52, 7.05], [-2.28, 6.8, 6.63], [-2.27, 6.79, 8.84], [-4.54, 6.78, 8.96], [-2.29, 4.53, 8.96], [-4.54, 4.52, 11.21], [-2.26, 6.8, 11.12], [-2.26, 6.79, 13.38], [-4.53, 6.79, 13.38], [-2.26, 4.53, 13.38], [-4.53, 4.53, 15.64], [-2.26, 6.79, 15.64], [-2.26, 6.79, 17.91], [-4.53, 6.79, 17.91], [-2.26, 4.53, 17.91], [-4.53, 4.53, 20.17], [-2.26, 6.79, 20.17], [-2.26, 6.79, 22.44], [-4.53, 6.79, 22.44], [-2.26, 4.53, 22.44], [-4.52, 4.45, 24.33], [-2.83, 6.66, 24.62], [-2.14, 6.99, 26.88], [-4.04, 7.35, 27.4], [-1.27, 4.69, 28.07], [-4.54, 9.05, 7.05], [-2.28, 11.33, 6.63], [-2.27, 11.32, 8.84], [-4.54, 11.31, 8.96], [-2.29, 9.06, 8.96], [-4.54, 9.05, 11.21], [-2.26, 11.33, 11.12], [-2.26, 11.32, 13.38], [-4.53, 11.32, 13.38], [-2.26, 9.06, 13.38], [-4.53, 9.06, 15.64], [-2.26, 11.32, 15.64], [-2.26, 11.32, 17.91], [-4.53, 11.32, 17.91], [-2.26, 9.06, 17.91], [-4.53, 9.06, 20.17], [-2.26, 11.32, 20.17], [-2.26, 11.32, 22.44], [-4.53, 11.32, 22.44], [-2.26, 9.06, 22.44], [-4.45, 9.16, 24.6], [-2.62, 11.33, 24.66], [-2.02, 11.39, 26.97], [-4.59, 10.31, 28.18], [-1.73, 9.36, 26.79], [4.52, 9.05, 7.05], [-6.81, 6.8, 6.63], [-6.8, 6.79, 8.84], [-0.01, 2.25, 8.96], [-6.82, 4.53, 8.96], [4.52, 9.05, 11.21], [-6.79, 6.8, 11.12], [-6.79, 6.79, 13.38], [0.0, 2.26, 13.38], [-6.79, 4.53, 13.38], [0.0, 0.0, 15.64], [-6.79, 6.79, 15.64], [-6.79, 6.79, 17.91], [0.0, 2.26, 17.91], [-6.79, 4.53, 17.91], [0.0, 0.0, 20.17], [-6.79, 6.79, 20.17], [-6.79, 6.79, 22.44], [0.0, 2.26, 22.44], [-6.79, 4.53, 22.44], [-9.04, 4.47, 24.56], [-6.57, 6.21, 24.72], [-6.69, 6.72, 26.72], [0.06, 2.42, 26.15], [-7.19, 4.26, 27.04], [-0.01, 4.52, 7.05], [2.25, 6.8, 6.63], [2.26, 6.79, 8.84], [-0.01, 6.78, 8.96], [2.24, 4.53, 8.96], [-0.01, 4.52, 11.21], [2.26, 6.8, 11.12], [2.26, 6.79, 13.38], [0.0, 6.79, 13.38], [2.26, 4.53, 13.38], [0.0, 4.53, 15.64], [2.26, 6.79, 15.64], [2.26, 6.79, 17.91], [0.0, 6.79, 17.91], [2.26, 4.53, 17.91], [0.0, 4.53, 20.17], [2.26, 6.79, 20.17], [2.26, 6.79, 22.44], [0.0, 6.79, 22.44], [2.26, 4.53, 22.44], [0.04, 4.49, 24.33], [2.37, 7.14, 24.62], [1.32, 5.75, 27.58], [-0.34, 6.63, 25.98], [2.25, 4.71, 26.15], [-0.01, 9.05, 7.05], [-2.28, 2.27, 6.63], [-2.27, 2.26, 8.84], [-0.01, 11.31, 8.96], [2.24, 9.06, 8.96], [-0.01, 9.05, 11.21], [-2.26, 2.27, 11.12], [-2.26, 2.26, 13.38], [0.0, 11.32, 13.38], [2.26, 9.06, 13.38], [0.0, 9.06, 15.64], [-2.26, 2.26, 15.64], [-2.26, 2.26, 17.91], [0.0, 11.32, 17.91], [2.26, 9.06, 17.91], [0.0, 9.06, 20.17], [-2.26, 2.26, 20.17], [-2.26, 2.26, 22.44], [0.0, 11.32, 22.44], [2.26, 9.06, 22.44], [0.17, 9.06, 24.6], [-2.2, 1.92, 24.74], [-2.16, 2.21, 26.87], [-4.38, 2.59, 26.24], [1.05, 9.13, 27.91], [-1.07, 6.84, 47.1], [-2.28, 7.13, 46.24], [-1.27, 10.7, 45.94], [-2.48, 8.42, 45.3], [-1.57, 9.64, 44.75], [-0.15, 9.09, 44.22], [-2.35, 10.34, 43.53], [0.91, 8.92, 43.01], [-0.84, 5.85, 42.54], [0.21, 8.15, 41.78], [-0.65, 6.87, 41.31], [-2.11, 7.38, 40.83], [0.1, 6.15, 40.08], [-3.15, 7.55, 39.61], [-1.39, 10.62, 39.14], [-2.42, 8.31, 38.38], [-1.56, 9.59, 37.91], [-0.1, 9.07, 37.44], [-2.32, 10.31, 36.68], [0.93, 8.91, 36.21], [-0.82, 5.84, 35.74], [0.21, 8.15, 34.98], [-0.65, 6.87, 34.51], [-2.14, 7.35, 34.1], [0.1, 6.22, 33.26], [-3.1, 7.58, 32.83], [-1.3, 10.73, 32.04], [-2.23, 8.32, 31.68], [-1.56, 9.58, 30.95], [-0.2, 9.13, 30.21], [-2.59, 10.05, 29.78], [0.78, 8.3, 29.25], [0.19, 6.87, 28.82], [-3.34, 2.31, 47.1], [-4.54, 2.6, 46.24], [-3.53, 6.17, 45.94], [-4.74, 3.89, 45.3], [-3.83, 5.11, 44.75], [-2.41, 4.56, 44.22], [-4.62, 5.81, 43.53], [-1.36, 4.39, 43.01], [1.42, 10.38, 42.54], [-2.06, 3.62, 41.78], [-2.92, 2.34, 41.31], [-4.38, 2.85, 40.83], [-2.16, 1.62, 40.08], [-5.41, 3.02, 39.61], [-3.66, 6.09, 39.14], [-4.69, 3.78, 38.38], [-3.82, 5.06, 37.91], [-2.37, 4.55, 37.44], [-4.58, 5.78, 36.68], [-1.33, 4.38, 36.21], [1.44, 10.36, 35.74], [-2.06, 3.62, 34.98], [-2.92, 2.34, 34.51], [-4.36, 2.82, 33.94], [-2.15, 1.59, 33.29], [-5.39, 3.08, 32.71], [-3.6, 6.17, 32.26], [-4.7, 3.93, 31.52], [-3.88, 5.21, 30.99], [-2.47, 4.73, 30.36], [-4.74, 6.0, 29.86], [-1.56, 3.8, 29.4], [-2.28, 2.47, 28.91], [-5.6, 9.1, 47.1], [2.25, 4.86, 46.24], [3.26, 8.43, 45.94], [2.05, 6.15, 45.3], [2.96, 7.38, 44.75], [-4.68, 11.35, 44.22], [2.17, 8.07, 43.53], [-3.62, 11.18, 43.01], [-5.37, 8.11, 42.54], [-4.32, 10.42, 41.78], [-5.18, 9.13, 41.31], [2.42, 5.12, 40.83], [-4.43, 8.41, 40.08], [1.38, 5.28, 39.61], [3.14, 8.36, 39.14], [2.11, 6.04, 38.38], [2.97, 7.32, 37.91], [-4.63, 11.34, 37.44], [2.21, 8.04, 36.68], [-3.6, 11.17, 36.21], [-5.35, 8.1, 35.74], [-4.32, 10.42, 34.98], [-5.18, 9.13, 34.51], [2.42, 5.13, 34.03], [-4.39, 8.44, 33.27], [1.34, 5.29, 32.85], [3.19, 8.3, 32.37], [2.03, 6.02, 31.57], [2.93, 7.3, 31.14], [-4.74, 11.24, 30.58], [2.22, 8.13, 29.95], [-4.21, 10.01, 29.7], [-4.84, 8.62, 30.16], [-7.87, 4.57, 47.1], [-0.02, 0.33, 46.24], [1.0, 3.9, 45.94], [-0.21, 1.62, 45.3], [0.7, 2.85, 44.75], [-6.94, 6.82, 44.22], [-0.09, 3.54, 43.53], [-5.89, 6.65, 43.01], [-3.11, 12.64, 42.54], [-6.58, 5.89, 41.78], [-7.45, 4.61, 41.31], [0.15, 0.59, 40.83], [-6.69, 3.88, 40.08], [-0.88, 0.76, 39.61], [0.87, 3.83, 39.14], [-0.16, 1.51, 38.38], [0.71, 2.79, 37.91], [-6.9, 6.81, 37.44], [-0.05, 3.51, 36.68], [-5.86, 6.64, 36.21], [-3.09, 12.63, 35.74], [-6.58, 5.89, 34.98], [-7.45, 4.61, 34.51], [0.15, 0.58, 34.07], [-6.69, 3.86, 33.28], [-0.87, 0.73, 32.83], [0.69, 3.85, 32.53], [-0.12, 1.49, 31.61], [0.68, 2.84, 31.26], [-6.83, 7.05, 30.98], [-0.09, 3.59, 30.05], [-5.73, 7.29, 29.81], [-6.59, 7.59, 28.5]], "largest_force_eV_per_A": 0.049}, "notes_on_the_results": {"warnings": ["The joined cell has rearranged, moving an atom of F in RbHgF₃ by 1.6 Å and an atom of O in SiO₂ by 2.7 Å, and another search could end elsewhere.", "The crystals have begun to react or mix, and the values include that. These atoms have lost at least half of their shortest bonds to their own crystal, and are bonded to the other: 2 F of RbHgF₃ (from Hg to Si).", "Alone, the slab of RbHgF₃ has rearranged, moving an atom of F by 2.5 Å. Its bare levels are that slab's, and the work is measured against it.", "Alone, the slab of SiO₂ has rearranged, moving an atom of O by 2.7 Å. Its bare levels are that slab's, and the work is measured against it."]}, "run_times": ["structure search with the learned potential PET-MAD and D3 (257 atoms): 1,572 s on 16 vCPUs (AMD EPYC).", "r²SCAN+rVV10 potentials and edges of a bulk crystal in our DFT code, 2 runs (5 to 12 atoms): 4 s each on 16 vCPUs (AMD EPYC).", "HSE06 band edges of a bulk crystal in our DFT code, 2 runs (5 to 12 atoms): 5 to 8 s each on 16 vCPUs (AMD EPYC).", "r²SCAN+rVV10 relaxation of a slab in our DFT code, 7 runs (125 to 257 atoms): 99 to 1,646 s each on 16 vCPUs (AMD EPYC).", "r²SCAN+rVV10 single point of a slab in our DFT code, 7 runs (125 to 257 atoms): 48 to 256 s each on 16 vCPUs (AMD EPYC)."]}